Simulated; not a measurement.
{"series": "The (100) films of Al3Sc (L12) with both faces ending in Al", "what_changes": "the thickness", "about": "These values are gathered from the members' own records, and the series may have further members that aren't given here. A pair of members is compared in the methods that have both. The methods disagree on it if two put it in opposite orders, each by more than any stated margin, and it's otherwise too close to tell if one is within that margin. Signs are counted likewise. A percentage is null where the mean size is within the margin. Agreement between methods doesn't show that they're right.", "quantities": [{"quantity": "the ballistic conductance per area along [010], in 1/(fΩ m²)", "methods_and_checks": ["Plane-wave DFT in VASP, for perfect, free-standing cuts through the crystal, relaxed in r²SCAN in their shortest repeat, and scaled to each other method's lattice. Sizes are nominal. The ballistic conductance counts the open channels at 300 K, and isn't a resistivity. It hasn't been checked against measurements."], "members": [{"member": "0.61 nm, of Al5Sc", "r²SCAN": 0.666, "PBEsol": 0.679, "RPBE": 0.691}, {"member": "1.02 nm, of Al8Sc2", "r²SCAN": 0.525, "PBEsol": 0.521, "RPBE": 0.538}, {"member": "1.84 nm, of Al14Sc4", "r²SCAN": 0.493, "PBEsol": 0.496, "RPBE": 0.483}, {"member": "3.06 nm, of Al23Sc7", "r²SCAN": 0.525, "PBEsol": 0.52, "RPBE": 0.518}], "agreement": {"margin": 0.02, "all methods": {"on_each_member's_sign": {"agree": 4, "disagree": 0}, "on_each_pair's_order": {"agree": 5, "disagree": 0, "too_close_to_tell": 1}}, "PBEsol against r²SCAN": {"on_each_member's_sign": {"agree": 4, "disagree": 0}, "on_each_pair's_order": {"agree": 5, "disagree": 0, "too_close_to_tell": 1}, "mean_difference": 0.00175, "mean_absolute_difference_as_percent_of_the_mean_size": 1.1, "mean_absolute_difference_in_changes_between_members_as_percent_of_their_mean_size": 11.8}, "RPBE against r²SCAN": {"on_each_member's_sign": {"agree": 4, "disagree": 0}, "on_each_pair's_order": {"agree": 5, "disagree": 0, "too_close_to_tell": 1}, "mean_difference": 0.00525, "mean_absolute_difference_as_percent_of_the_mean_size": 2.5, "mean_absolute_difference_in_changes_between_members_as_percent_of_their_mean_size": 24.1}}}, {"quantity": "the ballistic conductance per area along [011], in 1/(fΩ m²)", "methods_and_checks": ["Plane-wave DFT in VASP, for perfect, free-standing cuts through the crystal, relaxed in r²SCAN in their shortest repeat, and scaled to each other method's lattice. Sizes are nominal. The ballistic conductance counts the open channels at 300 K, and isn't a resistivity. It hasn't been checked against measurements."], "members": [{"member": "0.61 nm, of Al5Sc", "r²SCAN": 0.689, "PBEsol": 0.704, "RPBE": 0.716}, {"member": "1.02 nm, of Al8Sc2", "r²SCAN": 0.532, "PBEsol": 0.529, "RPBE": 0.542}, {"member": "1.84 nm, of Al14Sc4", "r²SCAN": 0.504, "PBEsol": 0.507, "RPBE": 0.492}, {"member": "3.06 nm, of Al23Sc7", "r²SCAN": 0.523, "PBEsol": 0.521, "RPBE": 0.516}], "agreement": {"margin": 0.02, "all methods": {"on_each_member's_sign": {"agree": 4, "disagree": 0}, "on_each_pair's_order": {"agree": 4, "disagree": 0, "too_close_to_tell": 2}}, "PBEsol against r²SCAN": {"on_each_member's_sign": {"agree": 4, "disagree": 0}, "on_each_pair's_order": {"agree": 4, "disagree": 0, "too_close_to_tell": 2}, "mean_difference": 0.00325, "mean_absolute_difference_as_percent_of_the_mean_size": 1.0, "mean_absolute_difference_in_changes_between_members_as_percent_of_their_mean_size": 10.5}, "RPBE against r²SCAN": {"on_each_member's_sign": {"agree": 4, "disagree": 0}, "on_each_pair's_order": {"agree": 4, "disagree": 0, "too_close_to_tell": 2}, "mean_difference": 0.0045, "mean_absolute_difference_as_percent_of_the_mean_size": 2.5, "mean_absolute_difference_in_changes_between_members_as_percent_of_their_mean_size": 23.8}}}, {"quantity": "the excess energy over the bulk and any surplus element, for the nominal surface, as a mean of both faces, in J/m²", "methods_and_checks": ["Plane-wave DFT in VASP, for perfect, free-standing cuts through the crystal, relaxed in r²SCAN in their shortest repeat, and scaled to each other method's lattice. Sizes are nominal. The ballistic conductance counts the open channels at 300 K, and isn't a resistivity. It hasn't been checked against measurements."], "members": [{"member": "0.61 nm, of Al5Sc", "r²SCAN": 1.42, "PBEsol": 1.42, "RPBE": 1.19}, {"member": "1.02 nm, of Al8Sc2", "r²SCAN": 1.36, "PBEsol": 1.36, "RPBE": 1.14}, {"member": "1.84 nm, of Al14Sc4", "r²SCAN": 1.32, "PBEsol": 1.33, "RPBE": 1.09}, {"member": "3.06 nm, of Al23Sc7", "r²SCAN": 1.32, "PBEsol": 1.32, "RPBE": 1.09}], "agreement": {"margin": 0.03, "all methods": {"on_each_member's_sign": {"agree": 4, "disagree": 0}, "on_each_pair's_order": {"agree": 4, "disagree": 0, "too_close_to_tell": 2}}, "PBEsol against r²SCAN": {"on_each_member's_sign": {"agree": 4, "disagree": 0}, "on_each_pair's_order": {"agree": 4, "disagree": 0, "too_close_to_tell": 2}, "mean_difference": 0.0025, "mean_absolute_difference_as_percent_of_the_mean_size": 0.2, "mean_absolute_difference_in_changes_between_members_as_percent_of_their_mean_size": 8.8}, "RPBE against r²SCAN": {"on_each_member's_sign": {"agree": 4, "disagree": 0}, "on_each_pair's_order": {"agree": 5, "disagree": 0, "too_close_to_tell": 1}, "mean_difference": -0.228, "mean_absolute_difference_as_percent_of_the_mean_size": 16.8, "mean_absolute_difference_in_changes_between_members_as_percent_of_their_mean_size": 8.8}}}]}